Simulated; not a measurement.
{"property": "nucleation of a metal on a surface: a small cluster", "metal": "Fe", "atoms": 3, "substrate": "Si(100)-(2×1), with one H on each dimer atom", "series": ["Fe clusters on Si(100)-(2×1), with one H on each dimer atom, by the number of atoms", "Clusters of 3 atoms on Si(100)-(2×1), with one H on each dimer atom, by the metal", "Clusters of 3 Fe atoms, by the substrate"], "slab": "The slab was cut from the bulk crystal, with 7 atomic layers and an H-capped back. The lowest 2 layers and their H are held. Its cell has 80 atoms. This is the flat monohydride, whereas a wafer that was last cleaned in HF is rougher and richer in H.", "method": "Plane-wave PAW DFT, with a dipole correction, a 2×2 k-mesh shifted off Γ and 0.03 eV of Gaussian smearing, from which the energies are extrapolated to none. r²SCAN+rVV10 (cutoff 510 eV) chose the structures. PBEsol (510 eV) and rev-vdW-DF2 (510 eV) relaxed those again wherever they give a value, with no wider search. All are on r²SCAN+rVV10's lattice. In the DFT code each final energy had a search for lower electronic states with collinear spins, which doesn't try every magnetic order. There is no spin–orbit, zero-point or thermal term, and no vibrations were calculated. The free atom is in each method's lowest state, which needn't be the real atom's.", "search": "The learned potentials PET-MAD-S v1.6.0 and PET-OMat-S v1.0.0 (with D3) and a third one relaxed 594 random, grown and altered starts, some of them as deep as the lone adatom, and any that split or came within 4.3 Å of its periodic image was dropped. r²SCAN+rVV10 at 450 eV on a 1×1 k-mesh shifted off Γ began to relax 13 of their low structures, and went on with 7, of which 1 had the full settings. A potential also chose some of the relaxations' steps, but every structure here ends on DFT's own forces (at most 0.06 eV/Å, or 0.08 in the other relaxed methods). The lone adatom was relaxed from a structure that another search had found.", "definitions": "On the learned potentials most of this metal's clusters break bonds of this surface, so flat and heaped ones aren't compared. The energies are of the lowest structure that was met by relaxing clusters onto the surface, and include any reaction, so the binding against free atoms is only a lower bound. A positive binding is a gain.", "known_errors": "This method missed our own marks against measurements. In r²SCAN+rVV10, dimers' binding on metals had a median error of 47% (0.09 eV; always guessing the measured median gives 34%), too strong in 6 of 14, with the right sign in 10 of 11 changes over 0.1 eV. Lone atoms' binding, nearly all on metals, had a median error of 26% (0.53 eV; always guessing the measured median gives 15%), too strong in 21 of 26, with the right sign in 48 of 62 changes over 0.1 eV. Whether the flat cluster of six is the lower gave the observed wetting in 50 of 59 pairs, and wrongly said 'wets' in 9 and 'does not wet' in 0, while guessing that metals alone are wetted gets 50. No nitride, silica or passivated face was among these. A search of twice the effort from another seed, on 5 random pairs of this sort, ended over 0.1 eV lower for 3 of 10 structures and as much higher for 1 (by at most 0.6 eV, or 4% of that one's binding against free atoms).", "doubts": ["Some of these results are doubtful; see the notes after them."], "energies_eV": {"binding per atom, against lone adatoms": {"r²SCAN+rVV10": 0.1, "PBEsol": 0.13, "rev-vdW-DF2": 0.24}, "energy per atom over the bulk metal": {"r²SCAN+rVV10": 1.58, "PBEsol": 1.19, "rev-vdW-DF2": 1.44}, "binding per atom, against free atoms": {"r²SCAN+rVV10": 3.31, "PBEsol": 4.47, "rev-vdW-DF2": 3.6}}, "agreement_on_the_sign": {"binding per atom, against lone adatoms": "all 3 methods agree"}, "structures_in_r²SCAN+rVV10": {"surface_cell_ang": [[10.87, 0.0], [0.0, 10.87]], "lowest": {"shape": "planar", "distances_between_neighbours_ang": [2.46, 2.59], "each_atom's_nearest_in_the_slab_ang": ["Si 2.33, Si 2.36, Si 2.42, Si 2.58, Si 2.67", "Si 2.34, Si 2.38, Si 2.53, Si 2.61, Si 2.67", "Si 2.21, Si 2.29, Si 2.29, Si 2.31, Si 2.33, Si 2.51"], "heights_over_the_clean_slab's_highest_atom_but_H_ang": [-2.22, -1.25, -0.55], "slab_bonds_parted": {"Si–Si": 1}, "largest_move_of_a_slab_atom_but_H_ang": 1.13, "atoms'_Hirshfeld_moments_muB": [2.4, 2.2, 1.4], "moment_of_the_cell_muB": 6.0, "highest_filled_and_lowest_empty_level_on_the_mesh_from_the_vacuum_eV": [-4.62, -3.95], "binding_within_the_cluster_lifted_off_and_frozen_eV": 2.93, "binding_of_that_frozen_cluster_to_the_slab_eV": 7.0, "distance_to_its_periodic_image_ang": 7.1, "atoms_from_its_middle_ang": ["Fe -0.28 0.01 -0.88", "Fe 0.79 -1.99 0.09", "Fe -0.51 1.98 0.79"], "nearest_slab_atoms_ang": ["Si -0.70 2.28 -1.39", "Si -1.24 -0.06 1.51", "Si 1.54 2.68 1.53", "Si 1.15 0.38 0.91", "Si -2.10 3.57 0.20", "Si -0.77 -3.27 -1.09", "Si 2.07 -0.45 -1.20", "Si -0.29 4.39 1.46", "Si -2.96 1.75 1.44", "Si 0.65 -1.89 -2.52", "Si 3.46 -1.94 0.05", "Si -2.06 0.87 -2.69", "Si 2.48 -3.70 1.31", "Si 0.67 -4.74 0.16", "Si -2.18 -1.79 0.17", "Si -0.68 -0.53 -3.95", "Si -3.42 -0.49 -1.36", "H 2.15 -3.31 2.71"]}}, "lone_adatom": {"binding_against_the_free_atom_eV": {"r²SCAN+rVV10": 3.21, "PBEsol": 4.33, "rev-vdW-DF2": 3.35}, "in_r²SCAN+rVV10": {"each_atom's_nearest_in_the_slab_ang": ["Si 2.34, Si 2.40, Si 2.40, Si 2.42"], "heights_over_the_clean_slab's_highest_atom_but_H_ang": [-2.61], "largest_move_of_a_slab_atom_but_H_ang": 0.04, "bader_charge_e": 0.21, "atoms'_Hirshfeld_moments_muB": [1.9], "moment_of_the_cell_muB": 2.0, "highest_filled_and_lowest_empty_level_on_the_mesh_from_the_vacuum_eV": [-4.46, -3.6]}}, "free_atom's_unpaired_electrons": {"r²SCAN+rVV10": 4.0, "PBEsol": 4.0, "rev-vdW-DF2": 4.0, "HSE06+D3(BJ)": 4.0}, "bulk_metal_cohesive_energy_eV": {"r²SCAN+rVV10": 4.88, "PBEsol": 5.66, "rev-vdW-DF2": 5.03}, "clean_slab_in_r²SCAN+rVV10": {"band_edges_from_the_vacuum_on_a_2x2_mesh_through_Gamma_eV": [-5.19, -3.77]}, "other_runs": "Those of the lone adatom, the clean slab and the other references are in this pair's record of two atoms, and each smaller cluster's in its own.", "notes_on_the_results": {"doubts": ["The lone adatom lies 2.6 Å below the slab's highest atom but H, and so in the surface or a hollow of it.", "An atom of the lowest cluster of 2 lies 3.9 Å below the slab's highest atom but H, and so in the surface or a hollow of it.", "An atom of the lowest cluster lies 2.2 Å below the slab's highest atom but H, and so in the surface or a hollow of it.", "The lowest cluster of 2 lies at another depth than this size's, by over 1.5 Å. So a binding that counts from such a one includes a change of place, and can be large and of either sign.", "On the learned potentials, bonds of the slab parted under 100% of the clusters of four that were let down on it. Such structures are many, so a lower one may well have been missed, for the lone adatom too."]}, "run_times": ["relaxations with a learned potential, and not DFT, 2 runs (83 atoms): 11 to 23 s each on one shared H100.", "search for a cluster's structures on the learned potential PET-MAD-S v1.6.0 (83 atoms): 1,245 s on 8 vCPUs (AMD EPYC).", "search for a cluster's structures on the learned potential PET-OMat-S v1.0.0 (83 atoms): 564 s on 8 vCPUs (Intel Xeon).", "r²SCAN+rVV10 points of a first look at a cluster, in the DFT code (83 atoms): 11 s on one H100.", "r²SCAN+rVV10 points of a first look at a cluster (first steps chosen on PET-MAD-S v1.6.0, corrected to them), in the DFT code, 7 runs (83 atoms): 17 to 20 s each on one H100.", "r²SCAN+rVV10 points of a first look at a cluster (first steps chosen on PET-OMat-S v1.0.0, corrected to them), in the DFT code, 5 runs (83 atoms): 17 to 26 s each on one H100.", "r²SCAN+rVV10 points that relax a cluster (first steps chosen on PET-OMat-S v1.0.0, corrected to them), in the DFT code, 4 runs (83 atoms): 19 to 27 s each on one H100.", "r²SCAN+rVV10 points that relax a cluster (first steps chosen on PET-MAD-S v1.6.0, corrected to them), in the DFT code, 3 runs (83 atoms): 29 to 38 s each on one H100.", "r²SCAN+rVV10 points that relax a cluster, with the search for lower states (first steps chosen on PET-OMat-S v1.0.0, corrected to them), in the DFT code (83 atoms): 35 s on one H100.", "search for a cluster's structures at the lone adatom's depth, on the learned potential PET-MAD-S v1.6.0, 2 runs (83 atoms): 100 to 120 s each on 16 vCPUs (AMD EPYC, Intel Xeon).", "search for a cluster's structures at the lone adatom's depth, on the learned potential PET-OMat-S v1.0.0, 2 runs (83 atoms): 63 to 86 s each on 16 vCPUs (AMD EPYC).", "PBEsol points that relax a cluster, with the search for lower states (first steps chosen on PET-OMat-S v1.0.0, corrected to them), in the DFT code (83 atoms): 26 s on one H100.", "rev-vdW-DF2 points that relax a cluster, with the search for lower states (first steps chosen on PET-OMat-S v1.0.0, corrected to them), in the DFT code (83 atoms): 33 s on one H100.", "r²SCAN+rVV10 single points of a cluster lifted off its slab, with the search for lower states, in the DFT code (3 atoms): 32 s on one H100."]}